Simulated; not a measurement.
{"material": "P6₃/m Si₃N₄(11-20) on I4₁/a BaMoO₄(101)", "family": "junctions of semiconductors and insulators", "design": {"substrate": "BaMoO4", "film": "Si3N4", "fit": 1}, "method": "One abrupt interface between two stoichiometric slabs in vacuum, at 0 K, with the film strained to the substrate. Indices are on the axes of each space group's standard setting. Each crystal was relaxed beforehand in r²SCAN+rVV10 in VASP. The learned potential PET-MAD ranked its faces and endings, and with D3 chose the arrangement, and but for magnetic metals and some other magnets set the film's thinning and inner displacements and each slab's far face, which DFT holds as they are. r²SCAN+rVV10 in our DFT code (PAW, 480 eV, dipole correction) relaxed up to 6 Å on each side of the interface, and the same atoms of each slab alone, for up to three pairs of endings. The values are those of the pair with the highest work of separation less the cost of its two cuts, which is the potential's less what the bare slabs gain in DFT. Band edges are those of the unstrained bulk crystals in HSE06, plus any spin–orbit shift from r²SCAN in VASP, lined up by the atoms' potentials in each slab's middle, and followed to the interface along any field there.", "check_against_measurements": {"summary": "The valence offsets were compared with published measurements on 103 pairs, whatever face was measured, and the conduction offsets on 40, many of them derived from measured gaps. They were 0.91 and 0.93 eV off (root mean square). Half of the valence offsets were within 0.38 eV, but 19 missed by over 1 eV, and the worst by 3.9 eV. Sorted afterwards, those with a face that is said to be made neutral by a partly filled plane, or with a warning of a field, did no better than predicting no change, and those with a gap of over 6 eV were about 1.2 eV off. The work and the dipole are unchecked. About a fifth of the library was added after this comparison: most of its magnets, ordered alloys and semimetals, every crystal of over 24 atoms, and those with Pr, Nd or a noble gas.", "properties": {"valence offset": {"bar": "missed, with a mean error in a change of 0.92 eV, against a bar of 0.35 and 1.76 for predicting no change", "least_change_taken_as_resolved": "0.95 eV"}, "conduction offset": {"bar": "missed, with a mean error in a change of 0.70 eV, against a bar of 0.35 and 1.42 for predicting no change", "least_change_taken_as_resolved": "0.95 eV"}}}, "known_limit": "Our DFT code often warns that a k-mesh, which is shifted off Γ, lacks the crystal's symmetry. For 107 bulk crystals with that warning, the HSE06 gaps were within 0.1 eV of VASP's. Its effect on the slabs is untested.", "warnings": ["Nothing tests how far the two crystals would react in time, or whether this interface could be grown. Other faces, endings or oxygen contents can give very different values."], "caution": "Some of these results are doubtful; see the notes after them.", "substrate": {"formula": "BaMoO4", "space_group": "I4_1/a", "lattice_lengths_A": [5.588, 5.588, 12.626], "face": "(101)", "cells_in_the_ending": 1, "outer_planes_before_relaxing": "BaO, O at 0.5 Å, O at 1.0 Å, MoO at 1.4 Å", "on_the_relaxed_bare_face": "each element's outermost atom lies at a depth of 0.0 Å for O, 0.1 Å for Ba and 1.1 Å for Mo", "hse06_gap_eV": 5.52, "r2scan_rvv10_gap_without_spin_orbit_coupling_eV": 4.45, "spin_orbit_coupling_included": true, "bare_ionisation_energy_eV": 6.6, "bare_electron_affinity_eV": 1.08}, "film": {"formula": "Si3N4", "space_group": "P6_3/m", "lattice_lengths_A": [7.597, 7.597, 2.903], "face": "(11-20)", "cells_in_the_ending": 1, "outer_planes_before_relaxing": "Si₂N, N at 1.1 Å, N at 1.4 Å, SiN₂ at 2.3 Å (the cut goes through a plane of Si₂N₂, and leaves it partly filled, with Si₂N)", "on_the_relaxed_bare_face": "each element's outermost atom lies at a depth of 0.0 Å for N and 0.1 Å for Si", "note": "The lattice lengths are the unstrained crystal's, and the bare levels the strained film's.", "hse06_gap_eV": 5.79, "r2scan_rvv10_gap_without_spin_orbit_coupling_eV": 4.97, "spin_orbit_coupling_included": false, "bare_ionisation_energy_eV": 6.38, "bare_electron_affinity_eV": 0.58}, "fit": "2 cells of Si₃N₄(11-20) on 2 of BaMoO₄(101), with [0001] along [010], in 77.2 Å² and 236 atoms; the film is strained by +4.9% and −3.7% in the plane and −1.0% along its normal", "values": {"valence_offset_eV": 2.5, "conduction_offset_eV": 2.77, "work_of_separation_J_per_m2": 2.22, "shortest_distance_across_A": 1.63, "interface_dipole_eV": 2.27, "alignment": "staggered (type II), with the lower conduction edge in BaMoO₄ and the higher valence edge in Si₃N₄"}, "standard_errors": {"valence_offset_eV": 0.07, "conduction_offset_eV": 0.07, "interface_dipole_eV": 0.07}, "definitions": {"valence_offset_eV": "The film's valence edge less the substrate's.", "conduction_offset_eV": "The film's conduction edge less the substrate's.", "work_of_separation_J_per_m2": "The energy to part the interface into two relaxed slabs, with the film still strained.", "shortest_distance_across_A": "The shortest distance between an atom of the substrate and one of the film.", "interface_dipole_eV": "How far joining raises the film's levels against the substrate's, from where a common vacuum level puts them.", "standard_errors": "Rough allowances for tied endings, a field in a slab, charge in r²SCAN's bands or a semimetal's gap on the k-mesh. They aren't statistical, and leave out the method's own error."}, "search": ["the learned potential PET-MAD, with D3's dispersion, relaxed 32 placings of 2 pairs of endings, and has a work of separation of 2.33 J/m² for this one", "BaMoO₄ ends, before relaxing and in one cell of its face, in BaO, O at 0.5 Å, O at 1.0 Å, MoO at 1.4 Å", "Si₃N₄ ends, before relaxing and in one cell of its face, in Si₂N, N at 1.1 Å, N at 1.4 Å, SiN₂ at 2.3 Å (the cut goes through a plane of Si₂N₂, and leaves it partly filled, with Si₂N)"], "other_endings": ["in the same DFT with Si₃N₄ ending in N, Si₂N at 1.0 Å, N at 1.4 Å, SiN₂ at 2.4 Å (the cut goes through a plane of Si₂N₂, and leaves it partly filled, with N), which ranks 0.76 J/m² behind: valence offset −1.24 eV, conduction offset −0.97 eV, dipole +2.46 eV and work of separation 1.20 J/m², with a bare ionisation energy of 10.30 eV for Si₃N₄ and Si–O nearest across (its joined cell's furthest atom, of O, moved 1.47 Å; less sure, for states deep in a bare slab's gap and a rearranged joined cell)"], "bonding": "shortest distance across 1.63 Å (Si–O, the film's atom first); contacts within 1.17 times their covalent radii and 0.7 Å of both atoms' shortest: Si–O 3.9 per nm² at 1.63–1.67 Å, N–Ba 9.1 per nm² at 2.60–3.33 Å", "structure": {"cell_A": [[5.588, 0.0, 0.0], [0.0, 13.807, 0.0], [0.0, 0.0, 53.76]], "symbols": "Ba O O O Mo O O Mo O O O Ba Ba O O O Mo O O Mo O O O Ba Ba O O O Mo O O Mo O O O Ba Ba O O O Mo O O Mo O O O Ba Ba O O O Mo O O Mo O O O Ba Ba O O O Mo O O Mo O O O Ba Ba O O O Mo O O Mo O O O Ba Ba O O O Mo O O Mo O O O Ba Si N Si N N Si N N Si N N Si N Si Si N Si N N Si N N Si N N Si N Si Si N Si N N Si N N Si N N Si N Si Si N Si N N Si N N Si N N Si N Si Si N Si N N Si N N Si N N Si N Si Si N Si N N Si N N Si N N Si N Si Si N Si N N Si N N Si N N Si N Si Si N Si N N Si N N Si N N Si N Si Si N Si N N Si N N Si N N Si N Si Si N Si N N Si N N Si N N Si N Si", "substrate_atoms": 96, "positions_from_the_learned_potential_A": [[2.87, 1.94, 7.31], [1.74, 6.78, 7.19], [3.39, 4.45, 7.49], [0.62, 3.23, 8.06], [2.85, 5.93, 8.26], [1.46, 0.1, 8.52], [4.24, 1.82, 9.51], [0.0, 2.98, 9.68], [2.1, 5.57, 9.84], [4.93, 4.43, 10.45], [1.33, 2.36, 10.69], [2.8, 0.08, 10.95], [2.79, 4.14, 12.22], [4.29, 1.88, 12.47], [3.49, 6.72, 12.72], [0.69, 5.65, 13.19], [0.0, 1.25, 13.5], [1.3, 2.44, 13.73], [4.29, 4.08, 14.55], [0.0, 5.27, 14.78], [4.9, 0.87, 15.09], [4.9, 6.7, 15.56], [1.3, 4.64, 15.81], [2.79, 2.38, 16.06], [2.79, 6.4, 17.33], [4.29, 4.14, 17.58], [0.69, 2.08, 17.83], [3.49, 1.01, 18.3], [0.0, 3.51, 18.61], [1.3, 4.7, 18.84], [4.29, 6.34, 19.66], [2.79, 0.62, 19.89], [4.9, 3.13, 20.2], [2.1, 2.06, 20.68], [1.3, 6.9, 20.92], [2.79, 4.64, 21.17], [5.53, 1.68, 22.4], [4.25, 6.11, 23.0], [0.93, 4.36, 23.37], [3.33, 3.09, 23.21], [0.03, 5.8, 24.02], [4.26, 13.77, 24.06], [1.12, 2.07, 24.9], [2.32, 3.29, 24.64], [5.04, 5.41, 25.74], [2.2, 4.97, 25.65], [3.66, 2.54, 25.76], [0.24, 13.49, 26.47], [0.08, 8.84, 7.31], [4.53, 13.68, 7.19], [0.6, 11.35, 7.49], [3.41, 10.13, 8.06], [0.05, 12.84, 8.26], [4.26, 7.01, 8.52], [1.45, 8.73, 9.51], [2.79, 9.88, 9.68], [4.89, 12.48, 9.84], [2.14, 11.34, 10.45], [4.12, 9.27, 10.69], [0.01, 6.99, 10.95], [0.0, 11.04, 12.22], [1.5, 8.78, 12.47], [0.69, 13.62, 12.72], [3.49, 12.55, 13.19], [2.79, 8.15, 13.5], [4.09, 9.34, 13.73], [1.5, 10.98, 14.55], [2.79, 12.17, 14.78], [2.1, 7.77, 15.09], [2.1, 13.6, 15.56], [4.09, 11.54, 15.81], [0.0, 9.28, 16.06], [0.0, 13.3, 17.33], [1.5, 11.04, 17.58], [3.49, 8.98, 17.83], [0.69, 7.91, 18.3], [2.79, 10.41, 18.61], [4.09, 11.6, 18.84], [1.5, 13.24, 19.66], [0.0, 7.53, 19.89], [2.1, 10.03, 20.2], [4.9, 8.96, 20.68], [4.09, 13.8, 20.92], [0.0, 11.55, 21.17], [2.81, 8.68, 22.52], [1.6, 13.4, 22.87], [3.52, 11.24, 22.94], [0.67, 10.16, 23.4], [2.91, 12.65, 23.81], [1.1, 7.12, 23.89], [4.25, 8.59, 24.83], [0.03, 9.69, 25.0], [2.29, 12.25, 25.43], [5.03, 11.07, 25.99], [1.33, 8.99, 25.91], [2.76, 10.43, 27.51], [0.86, 3.13, 46.05], [2.26, 3.93, 46.44], [2.26, 5.87, 46.57], [0.86, 6.27, 45.64], [0.86, 1.69, 45.27], [2.26, 1.11, 44.36], [2.25, 13.28, 44.18], [0.86, 8.72, 44.22], [0.86, 7.05, 44.02], [2.26, 6.38, 43.25], [2.26, 2.12, 42.94], [0.86, 9.78, 42.88], [2.26, 10.79, 42.79], [2.26, 12.53, 42.65], [0.86, 2.58, 42.06], [0.86, 4.32, 41.88], [2.26, 5.33, 41.87], [0.86, 13.06, 41.78], [0.86, 8.67, 41.5], [2.26, 8.14, 40.7], [2.26, 6.38, 40.48], [0.86, 1.83, 40.48], [0.86, 0.09, 40.27], [2.26, 13.35, 39.44], [2.26, 8.93, 39.15], [0.86, 2.89, 39.1], [2.26, 3.9, 39.06], [2.26, 5.66, 38.9], [0.86, 9.45, 38.31], [0.86, 11.21, 38.15], [2.26, 12.23, 38.11], [0.86, 6.18, 38.05], [0.86, 1.77, 37.77], [2.26, 1.22, 36.94], [2.26, 13.28, 36.72], [0.86, 8.73, 36.72], [0.86, 6.99, 36.51], [2.26, 6.45, 35.68], [2.26, 2.03, 35.39], [0.86, 9.79, 35.34], [2.26, 10.81, 35.3], [2.26, 12.57, 35.14], [0.86, 2.55, 34.55], [0.86, 4.31, 34.39], [2.26, 5.32, 34.35], [0.86, 13.08, 34.29], [0.86, 8.67, 34.01], [2.26, 8.13, 33.18], [2.26, 6.37, 32.95], [0.86, 1.83, 32.93], [0.85, 0.07, 32.75], [2.26, 13.39, 31.92], [2.25, 8.93, 31.67], [0.85, 2.94, 31.6], [2.25, 3.92, 31.51], [2.25, 5.69, 31.34], [0.86, 9.45, 30.81], [0.84, 11.19, 30.73], [2.23, 12.2, 30.61], [0.86, 6.19, 30.49], [0.84, 1.93, 30.08], [2.31, 0.95, 29.5], [2.18, 13.15, 29.19], [0.94, 8.84, 29.24], [0.87, 7.18, 28.99], [2.26, 6.64, 28.08], [2.24, 1.84, 27.94], [0.84, 2.69, 28.37], [0.83, 4.26, 27.81], [2.24, 5.12, 27.31], [3.66, 3.13, 46.05], [5.05, 3.93, 46.44], [5.05, 5.87, 46.57], [3.65, 6.27, 45.64], [3.65, 1.69, 45.27], [5.05, 1.11, 44.36], [5.05, 13.28, 44.18], [3.66, 8.72, 44.22], [3.65, 7.05, 44.02], [5.05, 6.38, 43.25], [5.05, 2.12, 42.94], [3.66, 9.78, 42.88], [5.05, 10.79, 42.79], [5.05, 12.53, 42.65], [3.65, 2.58, 42.06], [3.66, 4.32, 41.88], [5.05, 5.33, 41.87], [3.66, 13.06, 41.78], [3.66, 8.67, 41.5], [5.05, 8.14, 40.7], [5.05, 6.38, 40.48], [3.66, 1.83, 40.48], [3.66, 0.09, 40.27], [5.05, 13.35, 39.44], [5.05, 8.93, 39.15], [3.66, 2.89, 39.1], [5.05, 3.9, 39.06], [5.06, 5.66, 38.9], [3.66, 9.45, 38.31], [3.66, 11.21, 38.15], [5.05, 12.23, 38.11], [3.66, 6.18, 38.05], [3.66, 1.77, 37.77], [5.05, 1.22, 36.94], [5.05, 13.28, 36.72], [3.66, 8.73, 36.72], [3.66, 6.99, 36.51], [5.05, 6.45, 35.68], [5.05, 2.03, 35.39], [3.66, 9.79, 35.34], [5.05, 10.81, 35.3], [5.06, 12.57, 35.14], [3.66, 2.55, 34.55], [3.66, 4.31, 34.39], [5.05, 5.32, 34.35], [3.66, 13.08, 34.29], [3.66, 8.67, 34.01], [5.05, 8.13, 33.18], [5.05, 6.37, 32.95], [3.65, 1.85, 32.98], [3.65, 0.1, 32.76], [5.04, 13.39, 31.9], [5.05, 8.94, 31.67], [3.64, 2.9, 31.59], [5.04, 3.91, 31.52], [5.05, 5.69, 31.35], [3.65, 9.44, 30.83], [3.63, 11.19, 30.67], [5.04, 12.19, 30.57], [3.65, 6.17, 30.49], [3.62, 1.71, 30.32], [4.95, 0.98, 29.57], [5.03, 13.19, 29.2], [3.68, 8.78, 29.27], [3.66, 7.14, 29.01], [5.06, 6.66, 28.14], [5.01, 1.84, 27.99], [3.64, 2.59, 27.38], [3.65, 4.27, 27.77], [5.03, 5.18, 27.38]], "relaxed_positions_A": [[2.87, 1.94, 7.31], [1.74, 6.78, 7.19], [3.39, 4.45, 7.49], [0.62, 3.23, 8.06], [2.85, 5.93, 8.26], [1.46, 0.1, 8.52], [4.24, 1.82, 9.51], [0.0, 2.98, 9.68], [2.1, 5.57, 9.84], [4.93, 4.43, 10.45], [1.33, 2.36, 10.69], [2.8, 0.08, 10.95], [2.79, 4.14, 12.22], [4.29, 1.88, 12.47], [3.49, 6.72, 12.72], [0.69, 5.65, 13.19], [0.0, 1.25, 13.5], [1.3, 2.44, 13.73], [4.29, 4.08, 14.55], [0.0, 5.27, 14.78], [4.9, 0.87, 15.09], [4.9, 6.7, 15.56], [1.3, 4.64, 15.81], [2.79, 2.38, 16.06], [2.79, 6.4, 17.33], [4.29, 4.14, 17.58], [0.69, 2.08, 17.83], [3.49, 1.01, 18.3], [0.0, 3.51, 18.61], [1.3, 4.7, 18.84], [4.29, 6.34, 19.66], [2.79, 0.62, 19.89], [4.9, 3.13, 20.2], [2.1, 2.06, 20.68], [1.3, 6.9, 20.92], [2.79, 4.64, 21.17], [5.51, 1.69, 22.44], [4.33, 6.12, 22.93], [0.9, 4.3, 23.32], [3.39, 3.18, 23.2], [0.07, 5.78, 24.01], [4.23, 13.74, 24.01], [1.13, 2.02, 24.86], [2.33, 3.27, 24.61], [5.03, 5.41, 25.7], [2.16, 4.95, 25.61], [3.68, 2.46, 25.7], [0.15, 13.52, 26.39], [0.08, 8.84, 7.31], [4.53, 13.68, 7.19], [0.6, 11.35, 7.49], [3.41, 10.13, 8.06], [0.05, 12.84, 8.26], [4.26, 7.01, 8.52], [1.45, 8.73, 9.51], [2.79, 9.88, 9.68], [4.89, 12.48, 9.84], [2.14, 11.34, 10.45], [4.12, 9.27, 10.69], [0.01, 6.99, 10.95], [0.0, 11.04, 12.22], [1.5, 8.78, 12.47], [0.69, 13.62, 12.72], [3.49, 12.55, 13.19], [2.79, 8.15, 13.5], [4.09, 9.34, 13.73], [1.5, 10.98, 14.55], [2.79, 12.17, 14.78], [2.1, 7.77, 15.09], [2.1, 13.6, 15.56], [4.09, 11.54, 15.81], [0.0, 9.28, 16.06], [0.0, 13.3, 17.33], [1.5, 11.04, 17.58], [3.49, 8.98, 17.83], [0.69, 7.91, 18.3], [2.79, 10.41, 18.61], [4.09, 11.6, 18.84], [1.5, 13.24, 19.66], [0.0, 7.53, 19.89], [2.1, 10.03, 20.2], [4.9, 8.96, 20.68], [4.09, 13.8, 20.92], [0.0, 11.55, 21.17], [2.85, 8.66, 22.58], [1.58, 13.36, 22.81], [3.5, 11.21, 22.93], [0.71, 10.25, 23.39], [2.87, 12.63, 23.78], [1.19, 7.06, 23.88], [4.45, 8.48, 24.73], [0.09, 9.72, 24.99], [2.25, 12.26, 25.4], [4.98, 11.04, 25.98], [1.46, 9.08, 25.84], [2.68, 10.57, 27.65], [0.86, 3.1, 46.04], [2.25, 3.91, 46.43], [2.25, 5.84, 46.56], [0.85, 6.25, 45.63], [0.85, 1.67, 45.26], [2.25, 1.08, 44.35], [2.25, 13.26, 44.17], [0.86, 8.69, 44.21], [0.85, 7.02, 44.0], [2.25, 6.35, 43.24], [2.25, 2.1, 42.92], [0.86, 9.76, 42.87], [2.25, 10.76, 42.78], [2.25, 12.51, 42.64], [0.85, 2.55, 42.04], [0.85, 4.29, 41.87], [2.25, 5.31, 41.86], [0.85, 13.03, 41.76], [0.85, 8.64, 41.49], [2.25, 8.11, 40.69], [2.25, 6.35, 40.47], [0.85, 1.8, 40.47], [0.86, 0.06, 40.25], [2.25, 13.33, 39.42], [2.25, 8.91, 39.14], [0.85, 2.86, 39.09], [2.25, 3.88, 39.05], [2.25, 5.64, 38.88], [0.85, 9.42, 38.3], [0.86, 11.18, 38.13], [2.25, 12.2, 38.09], [0.86, 6.15, 38.04], [0.86, 1.74, 37.75], [2.25, 1.2, 36.93], [2.25, 13.26, 36.71], [0.85, 8.71, 36.71], [0.86, 6.96, 36.49], [2.25, 6.42, 35.66], [2.25, 2.0, 35.38], [0.85, 9.76, 35.33], [2.25, 10.78, 35.29], [2.25, 12.54, 35.12], [0.85, 2.52, 34.54], [0.86, 4.28, 34.37], [2.25, 5.3, 34.33], [0.86, 13.05, 34.28], [0.86, 8.64, 33.99], [2.25, 8.1, 33.17], [2.25, 6.35, 32.93], [0.85, 1.82, 32.91], [0.85, 0.05, 32.75], [2.25, 13.37, 31.91], [2.25, 8.91, 31.65], [0.84, 2.92, 31.58], [2.24, 3.9, 31.49], [2.24, 5.68, 31.33], [0.86, 9.43, 30.79], [0.85, 11.18, 30.69], [2.23, 12.19, 30.61], [0.85, 6.16, 30.45], [0.84, 1.91, 30.05], [2.3, 0.95, 29.48], [2.2, 13.13, 29.19], [0.92, 8.82, 29.2], [0.87, 7.15, 28.96], [2.25, 6.62, 28.04], [2.23, 1.81, 27.92], [0.84, 2.67, 28.33], [0.83, 4.25, 27.78], [2.24, 5.11, 27.27], [3.65, 3.1, 46.04], [5.05, 3.91, 46.43], [5.04, 5.84, 46.56], [3.65, 6.25, 45.63], [3.65, 1.67, 45.26], [5.04, 1.08, 44.35], [5.04, 13.26, 44.17], [3.65, 8.69, 44.21], [3.65, 7.02, 44.0], [5.04, 6.35, 43.24], [5.04, 2.1, 42.92], [3.65, 9.76, 42.87], [5.05, 10.76, 42.78], [5.05, 12.51, 42.64], [3.65, 2.55, 42.04], [3.65, 4.29, 41.87], [5.05, 5.31, 41.86], [3.65, 13.03, 41.76], [3.65, 8.64, 41.49], [5.05, 8.11, 40.69], [5.05, 6.35, 40.47], [3.65, 1.8, 40.47], [3.65, 0.06, 40.25], [5.05, 13.33, 39.42], [5.05, 8.91, 39.14], [3.65, 2.86, 39.09], [5.05, 3.88, 39.05], [5.05, 5.64, 38.88], [3.65, 9.42, 38.3], [3.65, 11.18, 38.13], [5.05, 12.2, 38.09], [3.65, 6.15, 38.04], [3.65, 1.74, 37.75], [5.05, 1.2, 36.93], [5.05, 13.26, 36.71], [3.65, 8.71, 36.71], [3.65, 6.96, 36.49], [5.05, 6.42, 35.66], [5.05, 2.0, 35.38], [3.65, 9.76, 35.33], [5.05, 10.78, 35.29], [5.05, 12.54, 35.12], [3.65, 2.52, 34.54], [3.65, 4.28, 34.37], [5.05, 5.3, 34.33], [3.65, 13.05, 34.28], [3.65, 8.64, 33.99], [5.05, 8.1, 33.17], [5.04, 6.35, 32.93], [3.65, 1.82, 32.96], [3.65, 0.07, 32.75], [5.05, 13.38, 31.88], [5.06, 8.9, 31.64], [3.63, 2.88, 31.58], [5.03, 3.9, 31.48], [5.04, 5.68, 31.32], [3.66, 9.42, 30.81], [3.63, 11.17, 30.64], [5.04, 12.18, 30.54], [3.64, 6.15, 30.46], [3.61, 1.69, 30.3], [4.96, 0.97, 29.54], [5.03, 13.17, 29.16], [3.66, 8.77, 29.24], [3.64, 7.11, 28.98], [5.04, 6.64, 28.11], [5.01, 1.82, 27.96], [3.63, 2.56, 27.33], [3.64, 4.24, 27.71], [5.02, 5.15, 27.34]], "largest_force_eV_per_A": 0.075}, "notes_on_the_results": {"warnings": ["The slab of Si₃N₄ carries a field, by which its levels are put 0.50 eV lower at the interface than in its middle. The values are less sure for that.", "Alone, the slab of Si₃N₄ has states deep in its gap, as a face that isn't fully reconstructed does. Its bare levels, the dipole and the work may therefore be far from a real surface's, and so may the line-up where the crystals hardly bond.", "The joined cell has next to no gap in r²SCAN, so the offsets depend on how the states there are filled.", "The joined cell has rearranged, moving an atom of Ba in BaMoO₄ by 3.9 Å and an atom of Si in Si₃N₄ by 1.3 Å, and another search could end elsewhere.", "Alone, the slab of Si₃N₄ has rearranged, moving an atom of Si by 1.3 Å, much as in the joined cell. Its bare levels are that slab's, and the work is measured against it."]}, "run_times": ["structure search with the learned potential PET-MAD and D3 (236 atoms): 1,611 s on 16 vCPUs (AMD EPYC).", "r²SCAN+rVV10 potentials and edges of a bulk crystal in our DFT code, 2 runs (12 to 14 atoms): 6 to 7 s each on 16 vCPUs (AMD EPYC).", "HSE06 band edges of a bulk crystal in our DFT code, 2 runs (12 to 14 atoms): 9 to 12 s each on 16 vCPUs (AMD EPYC).", "r²SCAN+rVV10 relaxation of a slab in our DFT code, 5 runs (96 to 236 atoms): 202 to 1,741 s each on 16 vCPUs (AMD EPYC).", "r²SCAN+rVV10 single point of a slab in our DFT code, 5 runs (96 to 236 atoms): 53 to 256 s each on 16 vCPUs (AMD EPYC, Intel Xeon)."]}